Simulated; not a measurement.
{"material": "amorphous Si₁₇As₁₁Se₇₂", "family": "chalcogenide glasses", "design": {"Ge": 0, "As": 11, "Sb": 0, "Si": 17, "Ga": 0, "chalcogens": {"Se": 100}}, "nominal_atomic_percent": {"Si": 17, "As": 11, "Se": 72.0}, "method": "One small cell of this glass, which a learned potential quenched from the melt. r²SCAN-D3 in the DFT code relaxed the atoms without spin, in a cell whose volume the potential had set, and HSE06 was run on the result. A gap lies between a cell's highest filled and lowest empty levels at Γ. The gap without tail states leaves about four orbitals per hundred atoms out of each band. The formation energy is from the elements' crystals, with no correction. The quench is many orders of magnitude faster than any real melt's, and the glass has no hydrogen or pores, so a deposited film may be denser or lighter. This composition may crystallise or unmix when it is really melted. In tests r²SCAN-D3 lowered the potential's resting cells by 20 to 75 meV/atom, so the potential's structures are approximate.", "check_against_measurements": "None of these values has been checked against measurements.", "atoms_in_the_cell": {"As": 8, "Se": 57, "Si": 14}, "shows_crystalline_order": false, "formation_energy_ev_per_atom": -0.224, "r2scan_gap_ev": 0.901, "r2scan_gap_without_tail_states_ev": 2.12, "hse06_gap_ev": 1.35, "hse06_gap_without_tail_states_ev": 2.76, "relaxation": {"converged": true, "steps": 26, "energy_change_ev": -2.187, "largest_force_left_ev_per_angstrom": 0.03}, "structure_from_the_learned_potential": {"cubic_cell_side_angstrom": 13.647, "positions_angstrom": {"As": [[1.608, 13.561, 7.725], [12.984, 5.357, 13.056], [0.112, 2.054, 3.308], [6.648, 10.198, 12.081], [4.576, 12.984, 5.812], [11.771, 9.911, 8.323], [0.849, 7.299, 3.685], [3.417, 9.599, 4.896]], "Se": [[12.243, 9.93, 10.689], [4.817, 3.834, 0.698], [8.524, 2.474, 9.089], [0.845, 12.862, 9.919], [10.117, 10.356, 4.109], [4.447, 10.495, 13.07], [0.954, 2.756, 5.444], [4.309, 3.717, 4.494], [10.823, 7.197, 6.26], [5.037, 5.265, 7.754], [10.282, 1.759, 4.592], [1.86, 6.394, 5.701], [3.484, 12.053, 7.747], [13.261, 13.461, 4.185], [9.903, 3.03, 1.045], [3.434, 11.825, 4.002], [13.549, 7.561, 0.301], [1.327, 3.354, 8.644], [8.156, 13.159, 5.235], [10.664, 6.962, 2.68], [9.555, 13.151, 1.7], [10.326, 9.688, 0.37], [5.568, 1.821, 11.199], [11.85, 1.808, 10.903], [11.412, 3.989, 7.795], [12.275, 7.569, 8.092], [7.158, 8.085, 6.272], [1.861, 2.392, 12.351], [1.383, 13.569, 0.936], [5.348, 5.802, 4.083], [11.127, 11.933, 11.197], [11.47, 3.594, 3.842], [5.94, 9.996, 9.784], [4.023, 7.36, 8.032], [5.361, 0.155, 0.962], [3.025, 1.762, 8.395], [3.691, 12.275, 11.753], [13.611, 12.223, 2.253], [6.786, 10.944, 2.364], [10.701, 6.107, 12.64], [1.422, 4.977, 2.438], [8.137, 2.486, 13.165], [7.451, 12.465, 11.815], [0.08, 5.645, 10.799], [8.653, 6.212, 9.21], [7.072, 2.266, 3.147], [2.644, 8.654, 2.832], [1.354, 9.922, 6.217], [2.369, 1.353, 2.472], [8.203, 4.426, 5.869], [6.565, 11.621, 6.137], [3.793, 4.985, 11.026], [11.368, 0.156, 7.824], [13.37, 9.437, 4.687], [9.358, 9.812, 8.476], [4.928, 7.915, 10.133], [7.321, 8.645, 2.445]], "Si": [[6.388, 2.193, 0.984], [9.171, 1.549, 2.613], [9.153, 4.362, 7.964], [9.582, 8.943, 2.409], [4.032, 3.126, 12.315], [12.29, 13.449, 9.894], [5.504, 13.505, 12.365], [6.473, 5.917, 6.099], [2.132, 4.475, 4.504], [9.017, 7.749, 7.546], [1.728, 4.07, 10.787], [11.293, 7.618, 0.575], [10.781, 2.101, 8.912], [8.622, 11.91, 3.375]]}}, "structure_relaxed_by_dft": {"cubic_cell_side_angstrom": 13.647, "positions_angstrom": {"As": [[1.775, 0.119, 7.819], [13.513, 5.752, 12.872], [0.411, 2.355, 2.585], [6.488, 9.713, 11.798], [4.731, 13.255, 5.822], [11.574, 10.015, 8.666], [0.752, 7.724, 3.81], [3.59, 9.919, 5.241]], "Se": [[12.315, 10.112, 10.949], [4.656, 3.427, 0.878], [8.678, 2.505, 9.146], [1.093, 13.006, 10.016], [10.107, 10.197, 3.91], [4.504, 9.86, 13.19], [1.287, 2.391, 4.844], [4.262, 3.92, 4.553], [10.806, 7.474, 6.56], [5.27, 5.241, 7.912], [10.725, 1.763, 4.282], [1.33, 6.178, 5.592], [3.873, 12.578, 7.99], [12.717, 13.538, 3.934], [9.898, 3.036, 0.923], [3.296, 12.095, 4.284], [13.593, 7.968, 0.218], [1.562, 3.788, 8.445], [8.252, 13.003, 5.234], [10.704, 6.871, 2.454], [9.336, 13.083, 1.614], [10.027, 9.441, 0.15], [5.244, 1.288, 11.354], [11.979, 2.026, 10.99], [11.47, 4.097, 7.768], [12.2, 7.706, 8.439], [7.208, 8.146, 6.392], [1.728, 2.728, 12.178], [0.137, 13.495, 0.428], [5.426, 5.958, 4.193], [11.463, 12.251, 11.473], [11.47, 3.759, 3.488], [5.519, 9.966, 9.611], [3.725, 7.055, 7.881], [5.488, 13.513, 1.218], [3.135, 2.048, 8.214], [3.479, 11.758, 12.281], [12.785, 12.156, 2.148], [6.794, 10.723, 2.248], [11.145, 6.033, 12.377], [1.369, 4.631, 2.131], [8.09, 2.161, 13.134], [7.221, 11.998, 11.853], [0.861, 6.251, 10.738], [8.661, 6.182, 9.385], [7.179, 2.266, 3.178], [2.821, 8.787, 3.252], [1.679, 9.683, 6.702], [1.955, 0.756, 1.559], [8.292, 4.516, 5.939], [6.576, 11.738, 6.256], [4.317, 4.735, 11.066], [11.63, 0.273, 7.983], [13.578, 9.504, 5.182], [9.138, 9.824, 8.933], [3.875, 8.285, 9.841], [7.235, 8.401, 2.545]], "Si": [[6.415, 1.97, 1.05], [9.23, 1.534, 2.457], [9.209, 4.437, 8.03], [9.46, 8.753, 2.268], [4.008, 2.926, 12.408], [12.577, 0.019, 10.052], [5.328, 13.045, 12.644], [6.541, 5.976, 6.189], [2.067, 4.469, 4.279], [8.941, 7.845, 7.841], [2.109, 4.34, 10.591], [11.348, 7.6, 0.36], [10.935, 2.236, 8.961], [8.563, 11.755, 3.321]]}}, "run_times": ["a learned potential's quench at 0.5 K/ps in LAMMPS, 4 melts to a run, 4 runs (400 atoms): 5,952 to 6,077 s each on 4 vCPUs (AMD EPYC).", "a learned potential's quench of 6 small cells in LAMMPS (79 atoms): 188 s on 4 vCPUs (Intel Xeon).", "r²SCAN-D3 relaxation, 6 runs (77 to 81 atoms): 189 to 646 s each on 16 vCPUs (AMD EPYC, Intel Xeon).", "r²SCAN-D3 single point, 6 runs (77 to 81 atoms): 8 to 22 s each on 16 vCPUs (AMD EPYC, Intel Xeon).", "HSE06 single point (79 atoms): 301 s on 16 vCPUs (AMD EPYC).", "HSE06 single point, 5 runs (77 to 81 atoms): 27 to 68 s each on 16 vCPUs (AMD EPYC, Intel Xeon)."]}